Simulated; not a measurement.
{"subject": "Diffusion of Al in place of Ti, with one Ti vacancy, along the Σ5 (310)[001] symmetric tilt boundary of TiN (rock salt)", "series": ["Vacancies, alone or with a guest, diffusing along the Σ5 (310)[001] symmetric tilt boundary of TiN (rock salt), in which the moving element changes", "Diffusion of Al in place of Ti, with one Ti vacancy, along grain boundaries of TiN (rock salt), in which the boundary changes"], "method": "Plane-wave PAW r²SCAN, at a cutoff of 510 eV, with no spin–orbit coupling, zero-point energy, tunnelling or entropy. The periodic cell has 152 sites and one defect, 7.9 Å from its images. Its size is fixed, as are the atoms at its second boundary, 13.4 Å away. The perfect crystal's cell has 128 sites, and meshes that are about as dense. A learned potential proposed the defect's forms and the hops between them, some of several atoms at once, within about 4.5 Å of the boundary. An optimiser of ours then relaxed on r²SCAN's forces the forms that might be lowest, and the forms and saddles of the lowest routes, aiming at 0.03 eV/Å, on 6 k-points and with a Gaussian smearing of 0.25 eV. Those runs had no spin. It passed by those of the host's hops that the potential, corrected by the case's DFT results, put about 0.3 eV or more under their route's top. Each relaxed hop was traced from end to end, in steps that move no atom by more than about 1 Å, so a short one may have no points but its ends and its top. No frequencies were calculated. Each energy is a single point on 36 k-points, with a search for lower electronic states, extrapolated from a smearing of 0.15 eV. There the program solves a few k-points and interpolates to the rest, and the search's trials take a coarser mesh. The other methods are such single points on r²SCAN's deciding structures, on 36 k-points, scaled to their own volume of TiN: PBEsol (480 eV, lengths × 0.9931) and RPBE (480 eV, lengths × 1.01). Lengths, charges and moments are r²SCAN's. A route is a chain of hops that carries Al on without end, at least partly along the named direction, and its migration barrier is its highest point over that defect's lowest form. A guest and its vacancy or extra atom travel together, within about half the cell's width, so routes on which they part are left out. Of the host's atoms only Ti was sent from site to site, so forms and routes with antisites weren't sought, though any that turned up count. They could raise or lower the barrier. Each migration barrier counts from the lowest state in its own cell, so where the boundary binds the mover it can have a higher one than the crystal and still carry more.", "known_errors": "In random cases without a gap, a second search, twice as hard and on another potential, changed the easiest direction's value by 0.03 eV on average (2% of the mean value), and by over 0.1 eV in 4 of 32, and the other direction's by 0.02 eV on average (1% of the mean value), and by over 0.1 eV in 3 of 32. In tests, mostly of metals' grain boundaries, a new search in a cell of about twice the area changed the easiest direction's value by 0.15 eV on average (8% of the mean value), and by over 0.1 eV in 7 of 12, and the other direction's by 0.13 eV on average (6% of the mean value), and by over 0.1 eV in 3 of 11. One ordered boundary or interface at 0 K isn't a real one, which is more disordered and has many routes.", "lab_check": "Too few measurements could be compared to pass or fail our migration barriers in conducting compounds. The mean error of r²SCAN was 1.56 eV for 3 loosely measured activation energies of guests in films of TiN (205% of their size, with all of ours too high). Such measurements disagree widely, and a film may have open gaps between its grains.", "clean_boundary": {"method": "r²SCAN", "crystal": "rock salt", "sigma": 5, "disorientation_deg": 36.87, "energy_J_m2": 1.994, "excess_volume_A": 0.64, "work_of_separation_J_m2": 2.0, "roomiest_hole_radius_A": 2.1, "roomiest_hole_radius_in_the_bulk_A": 1.83, "repeat_in_coincidence_cells": 1, "found_by": "A search of 609 trials on interatomic potentials, ranked by the learned PET-MAD, varied the grains' slide, the boundary's number of atoms and its repeat, at the crystal's composition. r²SCAN relaxed the lowest candidates, and this is the lowest of those that ended soundly, or the simplest that ties with it. Another form lies within 3% of its energy."}, "in_the_perfect_crystal": [{"defect": "Al in place of Ti, with one Ti vacancy", "searched": {"PET-MAD": {"starts": 20, "forms": 4, "paths": 13}, "r²SCAN": {"forms": 4, "paths": 2}}, "forms": [{"form": "A", "Al": {"neighbours_A": {"N": [1.97, 2.03, 2.06, 2.06, 2.06, 2.06]}, "next_atom_beyond_those_A": 2.99, "Voronoi_volume_A3": 8.5, "from_the_nearest_Ti_site_A": 0.01, "Bader_charge_e": 2.54}, "emptiest_Ti_site_before_it_was_emptied": {"neighbours_A": {"N": [2.12, 2.12, 2.12, 2.12, 2.12, 2.12]}, "next_atom_beyond_those_A": 2.99, "Voronoi_volume_A3": 9.5}, "nearest_atom_to_that_site_now_A": 2.17, "Al_to_that_A": 4.24, "over_the_lowest_form_eV": {"r²SCAN": 0.0}}, {"form": "B", "Al": {"neighbours_A": {"N": [2.0, 2.0, 2.05, 2.05, 2.12, 2.13]}, "next_atom_beyond_those_A": 2.91, "Voronoi_volume_A3": 8.7, "from_the_nearest_Ti_site_A": 0.11, "Bader_charge_e": 2.54}, "emptiest_Ti_site_before_it_was_emptied": {"neighbours_A": {"N": [2.12, 2.12, 2.12, 2.12, 2.12, 2.12]}, "next_atom_beyond_those_A": 2.99, "Voronoi_volume_A3": 9.5}, "nearest_atom_to_that_site_now_A": 2.18, "Al_to_that_A": 2.89, "over_the_lowest_form_eV": {"r²SCAN": 0.23}}], "main_hops": [{"hop": 1, "between_forms": ["B", "B"], "atoms_that_move_A": [["Al", 2.78]], "Al_at_the_top": {"neighbours_A": {"N": [1.75, 1.75]}, "next_atom_beyond_those_A": 2.11, "Voronoi_volume_A3": 10.3, "Bader_charge_e": 2.48}, "top_over_its_two_ends_eV": {"r²SCAN": [2.21, 2.21]}, "top_over_the_lowest_form_eV": {"r²SCAN": 2.44}}, {"hop": 2, "between_forms": ["A", "B"], "atoms_that_move_A": [["Ti", 2.84]], "Ti_at_the_top": {"neighbours_A": {"N": [1.87, 1.87, 2.13, 2.14]}, "next_atom_beyond_those_A": 2.47, "Voronoi_volume_A3": 10.9, "Bader_charge_e": 1.81}, "top_over_its_two_ends_eV": {"r²SCAN": [3.81, 3.58]}, "top_over_the_lowest_form_eV": {"r²SCAN": 3.81}}], "lowest_route_in_any_direction": {"hops_in_a_repeat": 6, "repeat_A": 3.0, "highest_hop": 2, "migration_barrier_eV": {"r²SCAN": 3.81, "PBEsol": 3.94, "RPBE": 3.48}}}], "at_the_boundary": [{"defect": "Al in place of Ti, with one Ti vacancy", "searched": {"PET-MAD": {"starts": 112, "forms": 101, "paths": 478}, "r²SCAN": {"forms": 29, "paths": 16, "further_tops_looked_at": 7}}, "forms": [{"form": "A", "Al": {"height_A": 3.97, "neighbours_A": {"N": [1.92, 1.97, 2.04, 2.05, 2.09, 2.2]}, "next_atom_beyond_those_A": 2.9, "Voronoi_volume_A3": 8.5, "from_the_nearest_Ti_site_A": 0.15, "Bader_charge_e": 2.54}, "emptiest_Ti_site_before_it_was_emptied": {"height_A": 2.15, "neighbours_A": {"N": [1.97, 2.09, 2.1, 2.12, 2.12]}, "next_atom_beyond_those_A": 2.86, "Voronoi_volume_A3": 10.8}, "nearest_atom_to_that_site_now_A": 2.02, "Al_to_that_A": 2.77, "over_the_lowest_form_eV": {"r²SCAN": 0.0}}, {"form": "B", "Al": {"height_A": 2.18, "neighbours_A": {"N": [1.92, 1.94, 1.94, 2.05, 2.06]}, "next_atom_beyond_those_A": 2.81, "Voronoi_volume_A3": 9.5, "from_the_nearest_Ti_site_A": 0.05, "Bader_charge_e": 2.42}, "emptiest_Ti_site_before_it_was_emptied": {"height_A": 2.15, "neighbours_A": {"N": [1.97, 2.09, 2.1, 2.12, 2.12]}, "next_atom_beyond_those_A": 2.86, "Voronoi_volume_A3": 10.8}, "nearest_atom_to_that_site_now_A": 1.97, "Al_to_that_A": 4.23, "over_the_lowest_form_eV": {"r²SCAN": 0.02}}, {"form": "C", "Al": {"height_A": 4.01, "neighbours_A": {"N": [1.96, 2.01, 2.05, 2.06, 2.07, 2.08]}, "next_atom_beyond_those_A": 2.89, "Voronoi_volume_A3": 8.5, "from_the_nearest_Ti_site_A": 0.08, "Bader_charge_e": 2.54}, "emptiest_Ti_site_before_it_was_emptied": {"height_A": 0.69, "neighbours_A": {"N": [2.04, 2.08, 2.12, 2.12, 2.29]}, "next_atom_beyond_those_A": 2.88, "Voronoi_volume_A3": 11.5}, "nearest_atom_to_that_site_now_A": 2.09, "Al_to_that_A": 5.14, "over_the_lowest_form_eV": {"r²SCAN": 0.05}}, {"form": "D", "Al": {"height_A": 2.51, "neighbours_A": {"N": [1.94, 1.96, 2.02, 2.12, 2.14, 2.24]}, "next_atom_beyond_those_A": 2.87, "Voronoi_volume_A3": 8.9, "from_the_nearest_Ti_site_A": 0.13, "Bader_charge_e": 2.54}, "emptiest_Ti_site_before_it_was_emptied": {"height_A": 2.15, "neighbours_A": {"N": [1.97, 2.09, 2.1, 2.12, 2.12]}, "next_atom_beyond_those_A": 2.86, "Voronoi_volume_A3": 10.8}, "nearest_atom_to_that_site_now_A": 2.0, "Al_to_that_A": 2.86, "over_the_lowest_form_eV": {"r²SCAN": 0.07}}, {"form": "E", "Al": {"height_A": 0.59, "neighbours_A": {"N": [2.0, 2.02, 2.05, 2.06, 2.06]}, "next_atom_beyond_those_A": 2.96, "Voronoi_volume_A3": 11.0, "from_the_nearest_Ti_site_A": 0.11, "Bader_charge_e": 2.51}, "emptiest_Ti_site_before_it_was_emptied": {"height_A": 2.15, "neighbours_A": {"N": [1.97, 2.09, 2.1, 2.12, 2.12]}, "next_atom_beyond_those_A": 2.86, "Voronoi_volume_A3": 10.8}, "nearest_atom_to_that_site_now_A": 1.99, "Al_to_that_A": 2.8, "over_the_lowest_form_eV": {"r²SCAN": 0.31}}, {"form": "F", "Al": {"height_A": 2.19, "neighbours_A": {"N": [1.92, 1.97, 2.02, 2.05, 2.05]}, "next_atom_beyond_those_A": 2.86, "Voronoi_volume_A3": 10.3, "from_the_nearest_Ti_site_A": 0.14, "Bader_charge_e": 2.49}, "emptiest_Ti_site_before_it_was_emptied": {"height_A": 0.69, "neighbours_A": {"N": [2.04, 2.08, 2.12, 2.12, 2.29]}, "next_atom_beyond_those_A": 2.88, "Voronoi_volume_A3": 11.5}, "nearest_atom_to_that_site_now_A": 2.12, "Al_to_that_A": 3.07, "over_the_lowest_form_eV": {"r²SCAN": 0.32}}, {"form": "G", "Al": {"height_A": 2.13, "neighbours_A": {"N": [1.93, 1.98, 2.03, 2.03, 2.07]}, "next_atom_beyond_those_A": 2.87, "Voronoi_volume_A3": 10.8, "from_the_nearest_Ti_site_A": 0.13, "Bader_charge_e": 2.51}, "emptiest_Ti_site_before_it_was_emptied": {"height_A": 0.69, "neighbours_A": {"N": [2.04, 2.08, 2.12, 2.12, 2.29]}, "next_atom_beyond_those_A": 2.88, "Voronoi_volume_A3": 11.5}, "nearest_atom_to_that_site_now_A": 2.08, "Al_to_that_A": 2.85, "over_the_lowest_form_eV": {"r²SCAN": 0.42}}, {"form": "H", "Al": {"height_A": 2.15, "neighbours_A": {"N": [1.95, 1.98, 2.0, 2.11, 2.23]}, "next_atom_beyond_those_A": 2.81, "Voronoi_volume_A3": 10.4, "from_the_nearest_Ti_site_A": 0.18, "Bader_charge_e": 2.26}, "emptiest_Ti_site_before_it_was_emptied": {"height_A": 2.58, "neighbours_A": {"N": [2.06, 2.06, 2.12, 2.12, 2.14, 2.18]}, "next_atom_beyond_those_A": 2.94, "Voronoi_volume_A3": 9.4}, "nearest_atom_to_that_site_now_A": 2.14, "Al_to_that_A": 2.8, "over_the_lowest_form_eV": {"r²SCAN": 1.39}}, {"form": "I", "Al": {"height_A": 2.12, "neighbours_A": {"N": [1.94, 2.02, 2.03, 2.05, 2.05]}, "next_atom_beyond_those_A": 2.88, "Voronoi_volume_A3": 10.9, "from_the_nearest_Ti_site_A": 0.13, "Bader_charge_e": 2.5, "moment_muB": 0.0}, "emptiest_Ti_site_before_it_was_emptied": {"height_A": 2.15, "neighbours_A": {"N": [1.97, 2.09, 2.1, 2.12, 2.12]}, "next_atom_beyond_those_A": 2.86, "Voronoi_volume_A3": 10.8}, "nearest_atom_to_that_site_now_A": 1.81, "Al_to_that_A": 5.35, "host_atoms_well_off_their_sites": 1, "over_the_lowest_form_eV": {"r²SCAN": 2.17}}], "main_hops": [{"hop": 1, "between_forms": ["G", "E"], "atoms_that_move_A": [["Al", 2.76]], "Al_at_the_top": {"height_A": 1.22, "neighbours_A": {"N": [1.92, 1.92]}, "next_atom_beyond_those_A": 2.53, "Voronoi_volume_A3": 12.8, "Bader_charge_e": 1.94}, "top_over_its_two_ends_eV": {"r²SCAN": [1.44, 1.56]}, "top_over_the_lowest_form_eV": {"r²SCAN": 1.87}}, {"hop": 2, "between_forms": ["D", "H"], "atoms_that_move_A": [["Al", 2.68]], "Al_at_the_top": {"height_A": 1.79, "neighbours_A": {"N": [1.75, 1.84]}, "next_atom_beyond_those_A": 2.48, "Voronoi_volume_A3": 12.5, "Bader_charge_e": 1.76}, "top_over_its_two_ends_eV": {"r²SCAN": [2.25, 0.93]}, "top_over_the_lowest_form_eV": {"r²SCAN": 2.32}}, {"hop": 3, "between_forms": ["one that isn't listed", "one that isn't listed"], "atoms_that_move_A": [["Ti", 1.68]], "Ti_at_the_top": {"height_A": 1.46, "neighbours_A": {"N": [1.95, 1.95]}, "next_atom_beyond_those_A": 2.41, "Voronoi_volume_A3": 12.3, "Bader_charge_e": 1.71, "moment_muB": 0.34}, "top_over_the_lowest_form_eV": {"r²SCAN": 2.55}}, {"hop": 4, "between_forms": ["one that isn't listed", "one that isn't listed"], "atoms_that_move_A": [["Ti", 2.79]], "Ti_at_the_top": {"height_A": 2.39, "neighbours_A": {"N": [1.93, 2.01, 2.08]}, "next_atom_beyond_those_A": 2.32, "Voronoi_volume_A3": 11.9, "Bader_charge_e": 1.76, "moment_muB": -0.0}, "top_over_the_lowest_form_eV": {"r²SCAN": 2.57}}, {"hop": 5, "between_forms": ["one that isn't listed", "one that isn't listed"], "atoms_that_move_A": [["Ti", 1.62]], "Ti_at_the_top": {"height_A": 1.36, "neighbours_A": {"N": [1.93, 2.01]}, "next_atom_beyond_those_A": 2.29, "Voronoi_volume_A3": 11.7, "Bader_charge_e": 1.83, "moment_muB": 0.0}, "top_over_the_lowest_form_eV": {"r²SCAN": 2.58}}, {"hop": 6, "between_forms": ["G", "I"], "atoms_that_move_A": [["Ti", 1.72]], "Ti_at_the_top": {"height_A": 1.45, "neighbours_A": {"N": [1.95, 1.96]}, "next_atom_beyond_those_A": 2.43, "Voronoi_volume_A3": 12.3, "Bader_charge_e": 1.71, "moment_muB": 0.28}, "top_over_its_two_ends_eV": {"r²SCAN": [2.22, 0.48]}, "top_over_the_lowest_form_eV": {"r²SCAN": 2.65}}, {"hop": 7, "between_forms": ["F", "H"], "atoms_that_move_A": [["Ti", 2.72]], "Ti_at_the_top": {"height_A": 1.01, "neighbours_A": {"N": [1.85, 1.92]}, "next_atom_beyond_those_A": 2.26, "Voronoi_volume_A3": 12.4, "Bader_charge_e": 1.6}, "top_over_its_two_ends_eV": {"r²SCAN": [2.77, 1.71]}, "top_over_the_lowest_form_eV": {"r²SCAN": 3.09}}], "lowest_route_along_[001]": {"hops_in_a_repeat": 10, "repeat_A": {"[001]": 4.23, "[1-30]": 0.0}, "highest_hop": 7, "migration_barrier_eV": {"r²SCAN": 3.09, "PBEsol": 3.17, "RPBE": 2.82}}, "lowest_route_along_[1-30]": {"hops_in_a_repeat": 30, "repeat_A": {"[001]": 0.0, "[1-30]": 6.69}, "highest_hop": 6, "migration_barrier_eV": {"r²SCAN": 2.65, "PBEsol": 2.69, "RPBE": 2.46}}}], "result": {"in the perfect crystal": {"migration_barrier_eV": {"r²SCAN": 3.81, "PBEsol": 3.94, "RPBE": 3.48}}, "along [001]": {"migration_barrier_eV": {"r²SCAN": 3.09, "PBEsol": 3.17, "RPBE": 2.82}}, "along [1-30]": {"migration_barrier_eV": {"r²SCAN": 2.65, "PBEsol": 2.69, "RPBE": 2.46}}, "segregation_energy_eV_negative_if_bound": {"r²SCAN": -0.21, "PBEsol": -0.24, "RPBE": -0.19}, "easiest_top_over_the_lowest_state_in_the_perfect_crystal_eV": {"r²SCAN": 2.44, "PBEsol": 2.45, "RPBE": 2.27}, "easiest_direction_less_the_perfect_crystal_eV": {"r²SCAN": -1.16, "PBEsol": -1.25, "RPBE": -1.02}, "agreement": "The methods agree on the sign. In r²SCAN, PBEsol and RPBE the migration barrier is lower along the boundary. They span 0.23 eV, or 18% of the largest.", "with_the_segregation_energy_counted": {"about": "That difference plus the segregation energy is the change in the activation energy of the flux that this defect carries, while it's dilute and in equilibrium with the perfect crystal. A strongly bound one soon fills its sites, and then gains less. Another defect may carry more.", "easiest_direction_less_the_perfect_crystal_eV": {"r²SCAN": -1.37, "PBEsol": -1.49, "RPBE": -1.2}, "agreement": "The methods agree on the sign. In r²SCAN, PBEsol and RPBE that flux has a lower activation energy along the boundary. They span 0.29 eV, or 19% of the largest."}, "log10_rates": {"about": "The common logarithm of (kT/h) exp(−E/kT), per second, with that migration barrier as E. The prefactor is assumed, and entropies and correlation are left out, so it may be off by a few powers of ten. It's for a defect that is already there.", "at_100_C": {"easiest direction": {"r²SCAN": -22.9, "PBEsol": -23.4, "RPBE": -20.3, "spread": 3.1}, "perfect crystal": {"r²SCAN": -38.6, "PBEsol": -40.3, "RPBE": -34.1, "spread": 6.2}}, "at_400_C": {"easiest direction": {"r²SCAN": -6.7, "PBEsol": -7.0, "RPBE": -5.3, "spread": 1.7}, "perfect crystal": {"r²SCAN": -15.4, "PBEsol": -16.4, "RPBE": -12.9, "spread": 3.5}}}}, "structures": {"of": "Al in place of Ti, with one Ti vacancy, at the boundary, relaxed in r²SCAN", "cell_A": [[4.2322, 6.6917, 0.0], [-4.2322, 6.6917, 0.0], [0.0, 0.0, 26.7021]], "boundary_at_z_A": 13.35, "symbols": "N N N N N N N N Ti Ti Ti Ti Ti Ti Ti Ti N N N N N N N N N N N N N N N N N N N N N N N N N N N N N N N N N N N N N N N N N N N N N N N N N N N N N N N N N N N N N N N N N N N N Ti Ti Ti Ti Ti Ti Ti Ti Ti Ti Ti Ti Ti Ti Ti Ti Ti Ti Ti Ti Ti Ti Ti Ti Ti Ti Ti Ti Ti Ti Ti Ti Ti Ti Ti Ti Ti Ti Ti Ti Ti Ti Ti Ti Ti Ti Ti Ti Ti Ti Ti Ti Ti Ti Ti Ti Ti Ti Ti Ti Ti Ti Ti Ti Ti Ti Al", "lowest_form_A": [[2.12, 6.31, 0.65], [0.0, 4.24, 1.18], [0.0, 0.9, 25.52], [2.12, 2.97, 26.06], [2.12, 13.0, 0.65], [0.0, 10.93, 1.18], [0.0, 7.59, 25.52], [2.12, 9.66, 26.06], [0.0, 6.26, 0.69], [2.12, 4.11, 1.06], [2.12, 0.76, 25.64], [0.0, 2.92, 26.01], [0.0, 12.96, 0.69], [2.12, 10.8, 1.06], [2.12, 7.46, 25.64], [0.0, 9.61, 26.01], [2.12, 2.37, 2.13], [0.0, 0.34, 2.59], [2.12, 5.03, 3.3], [0.0, 3.03, 4.05], [2.12, 1.0, 4.68], [-0.0, 5.7, 5.35], [2.12, 3.71, 6.06], [0.0, 1.69, 6.7], [2.12, 6.38, 7.37], [0.01, 4.37, 8.05], [2.11, 2.32, 8.73], [0.04, 0.33, 9.28], [2.12, 5.07, 10.09], [-0.0, 3.12, 10.76], [2.18, 0.99, 11.19], [-0.0, 5.81, 12.16], [2.11, 3.66, 12.7], [2.1, 0.36, 13.94], [-0.0, 2.42, 14.44], [2.11, 4.31, 15.43], [-0.0, 6.34, 15.9], [2.11, 1.66, 16.6], [-0.0, 3.65, 17.34], [2.12, 5.68, 17.97], [-0.0, 1.0, 18.64], [2.11, 2.99, 19.35], [-0.0, 5.01, 20.0], [2.12, 0.33, 20.65], [-0.0, 2.32, 21.36], [2.12, 4.33, 22.03], [-0.0, 6.36, 22.66], [2.12, 1.66, 23.4], [0.0, 3.67, 24.11], [2.12, 5.7, 24.58], [2.12, 9.06, 2.13], [0.0, 7.03, 2.6], [2.12, 11.72, 3.31], [0.0, 9.72, 4.04], [2.12, 7.7, 4.68], [0.01, 12.38, 5.32], [2.12, 10.41, 6.06], [0.0, 8.38, 6.69], [2.12, 13.1, 7.44], [-0.0, 11.07, 8.05], [2.13, 9.06, 8.73], [-0.03, 7.06, 9.32], [2.11, 11.8, 10.06], [0.0, 9.73, 10.76], [2.05, 7.7, 11.24], [-0.0, 12.4, 12.24], [2.12, 10.37, 12.7], [2.12, 7.05, 13.95], [-0.0, 9.11, 14.51], [2.12, 11.01, 15.43], [-0.0, 13.04, 15.87], [2.12, 8.35, 16.6], [-0.0, 10.35, 17.35], [2.11, 12.38, 17.97], [-0.0, 7.69, 18.65], [2.12, 9.68, 19.35], [-0.0, 11.7, 20.0], [2.12, 7.02, 20.65], [-0.0, 9.02, 21.36], [2.12, 11.02, 22.03], [-0.0, 13.05, 22.66], [2.12, 8.36, 23.4], [-0.0, 10.36, 24.11], [2.12, 12.39, 24.58], [-0.0, 2.4, 2.17], [2.12, 0.35, 2.58], [0.0, 5.04, 3.33], [2.12, 3.04, 4.07], [0.01, 0.98, 4.66], [2.12, 5.72, 5.38], [0.0, 3.69, 6.02], [2.11, 1.7, 6.71], [0.0, 6.38, 7.38], [2.12, 4.39, 8.05], [-0.01, 2.39, 8.8], [0.01, 5.1, 10.07], [2.1, 2.89, 10.81], [2.15, 5.94, 12.13], [-0.01, 3.78, 12.62], [-0.01, 0.33, 13.91], [2.09, 2.55, 14.39], [-0.0, 4.3, 15.48], [2.12, 6.32, 15.87], [-0.0, 1.64, 16.59], [2.12, 3.64, 17.38], [-0.0, 5.71, 17.96], [2.11, 0.97, 18.67], [-0.0, 3.01, 19.31], [2.12, 5.01, 20.0], [-0.0, 0.32, 20.69], [2.11, 2.35, 21.33], [-0.0, 4.3, 22.04], [2.12, 6.38, 22.63], [-0.0, 1.67, 23.4], [2.12, 3.68, 24.12], [0.0, 5.73, 24.54], [0.0, 9.09, 2.17], [2.11, 7.04, 2.58], [-0.0, 11.73, 3.33], [2.12, 9.74, 4.08], [-0.0, 7.67, 4.66], [2.11, 12.41, 5.37], [0.0, 10.37, 6.02], [2.13, 8.38, 6.71], [-0.0, 13.04, 7.33], [2.12, 11.06, 8.06], [0.01, 9.1, 8.74], [2.22, 7.06, 9.34], [-0.01, 11.77, 10.12], [2.13, 9.6, 10.8], [-0.01, 7.66, 11.19], [2.08, 12.64, 12.15], [0.0, 10.38, 12.67], [0.01, 7.09, 14.0], [2.14, 9.25, 14.39], [-0.0, 10.98, 15.48], [2.11, 13.02, 15.86], [-0.0, 8.34, 16.6], [2.11, 10.33, 17.38], [-0.0, 12.41, 17.96], [2.12, 7.66, 18.67], [-0.0, 9.7, 19.31], [2.11, 11.7, 20.0], [-0.0, 7.01, 20.69], [2.12, 9.04, 21.33], [-0.0, 10.99, 22.04], [2.12, 13.07, 22.63], [-0.0, 8.36, 23.4], [2.12, 10.38, 24.12], [0.0, 12.43, 24.54], [2.0, 0.35, 9.39]], "top_of_the_easiest_route_A": [[2.12, 6.31, 0.65], [0.0, 4.24, 1.18], [0.0, 0.9, 25.52], [2.12, 2.97, 26.06], [2.12, 13.0, 0.65], [0.0, 10.93, 1.18], [0.0, 7.59, 25.52], [2.12, 9.66, 26.06], [0.0, 6.26, 0.69], [2.12, 4.11, 1.06], [2.12, 0.76, 25.64], [0.0, 2.92, 26.01], [0.0, 12.96, 0.69], [2.12, 10.8, 1.06], [2.12, 7.46, 25.64], [0.0, 9.61, 26.01], [2.12, 2.33, 2.1], [0.0, 0.3, 2.59], [2.12, 4.97, 3.28], [0.01, 2.97, 4.03], [2.12, 0.94, 4.66], [0.01, 5.61, 5.32], [2.13, 3.61, 6.03], [0.01, 1.59, 6.69], [2.14, 6.26, 7.34], [0.02, 4.26, 8.03], [2.13, 2.24, 8.71], [0.02, 0.23, 9.38], [2.13, 4.9, 10.06], [0.02, 2.82, 10.83], [2.05, 0.86, 11.26], [-0.0, 5.71, 12.17], [2.13, 3.65, 12.72], [2.24, 0.42, 13.98], [-0.03, 2.69, 14.52], [2.08, 4.43, 15.46], [-0.02, 6.53, 15.96], [2.1, 1.82, 16.6], [-0.01, 3.8, 17.35], [2.1, 5.81, 18.01], [-0.02, 1.11, 18.65], [2.1, 3.1, 19.36], [-0.01, 5.1, 20.02], [2.1, 0.43, 20.65], [-0.01, 2.4, 21.36], [2.11, 4.4, 22.03], [-0.01, 6.42, 22.66], [2.11, 1.72, 23.4], [-0.0, 3.71, 24.11], [2.11, 5.73, 24.57], [2.12, 9.02, 2.1], [0.0, 6.99, 2.59], [2.12, 11.66, 3.28], [0.01, 9.66, 4.02], [2.12, 7.63, 4.66], [0.01, 12.3, 5.32], [2.13, 10.3, 6.02], [0.01, 8.28, 6.68], [2.12, 12.95, 7.33], [0.02, 10.95, 8.03], [2.13, 8.93, 8.7], [0.02, 6.92, 9.35], [2.14, 11.58, 10.02], [0.02, 9.56, 10.73], [2.23, 7.57, 11.26], [0.05, 12.34, 12.1], [2.13, 10.35, 12.69], [2.14, 6.62, 14.02], [0.03, 9.23, 14.52], [2.09, 11.23, 15.41], [-0.0, 13.22, 16.02], [2.11, 8.54, 16.6], [-0.01, 10.49, 17.37], [2.1, 12.51, 17.99], [-0.01, 7.82, 18.66], [2.1, 9.81, 19.35], [-0.01, 11.79, 20.02], [2.11, 7.12, 20.65], [-0.01, 9.09, 21.38], [2.11, 11.1, 22.03], [-0.01, 13.11, 22.67], [2.11, 8.41, 23.39], [-0.0, 10.4, 24.12], [2.11, 12.42, 24.57], [0.0, 2.36, 2.15], [2.12, 0.32, 2.58], [0.01, 4.98, 3.28], [2.12, 2.98, 4.06], [0.01, 0.9, 4.65], [2.13, 5.64, 5.36], [0.01, 3.59, 6.01], [2.12, 1.59, 6.68], [0.01, 6.26, 7.38], [2.13, 4.24, 8.0], [0.02, 2.29, 8.71], [2.14, 0.18, 9.32], [0.01, 4.92, 10.05], [2.14, 2.91, 10.79], [2.15, 5.81, 12.32], [0.0, 3.71, 12.69], [2.05, 2.6, 14.5], [0.03, 4.51, 15.55], [2.07, 6.53, 16.0], [-0.02, 1.83, 16.53], [2.19, 3.77, 17.39], [-0.03, 5.85, 17.99], [2.08, 1.1, 18.66], [-0.01, 3.12, 19.29], [2.1, 5.11, 20.0], [-0.01, 0.41, 20.71], [2.11, 2.44, 21.32], [-0.01, 4.37, 22.05], [2.11, 6.43, 22.63], [-0.0, 1.72, 23.39], [2.11, 3.71, 24.13], [-0.0, 5.76, 24.53], [0.0, 9.05, 2.14], [2.12, 7.01, 2.58], [0.01, 11.67, 3.29], [2.12, 9.67, 4.05], [0.01, 7.6, 4.64], [2.12, 12.33, 5.36], [0.01, 10.29, 6.0], [2.13, 8.28, 6.68], [0.01, 12.96, 7.36], [2.13, 10.93, 7.99], [0.01, 8.96, 8.72], [2.12, 6.88, 9.33], [0.03, 11.54, 10.07], [2.14, 9.59, 10.77], [0.02, 7.54, 11.22], [2.12, 12.62, 12.48], [0.06, 10.19, 12.66], [0.08, 7.16, 14.01], [2.15, 9.54, 14.58], [-0.42, 11.75, 14.81], [2.11, 13.18, 15.89], [-0.01, 8.54, 16.54], [2.02, 10.5, 17.37], [-0.0, 12.51, 17.98], [2.13, 7.81, 18.68], [-0.02, 9.78, 19.36], [2.11, 11.8, 20.0], [-0.01, 7.1, 20.7], [2.1, 9.12, 21.32], [-0.01, 11.07, 22.04], [2.11, 13.13, 22.64], [-0.0, 8.41, 23.38], [2.12, 10.41, 24.13], [-0.0, 12.45, 24.53], [0.02, 0.79, 11.23]]}, "run_times": ["search for forms and paths on the learned potential PET-MAD (151 atoms): 2,698 s on 16 vCPUs (AMD EPYC).", "r²SCAN relaxations of forms, paths and saddles in the DFT code, 55 runs (127 to 151 atoms): 156 to 1,713 s each on 8 vCPUs (AMD EPYC).", "search for forms and paths on the learned potential PET-MAD, 12 runs (127 to 151 atoms): 4 to 526 s each on 8 vCPUs (AMD EPYC, Intel Xeon).", "r²SCAN single point, with a search for lower electronic states, in the DFT code, 16 runs (127 to 151 atoms): 30 to 69 s each on one H200.", "r²SCAN single point, with a search for lower electronic states, in the DFT code, 4 runs (151 atoms): 38 to 52 s each on one H100.", "PBEsol stresses of the perfect crystal, for its lattice, in the DFT code (2 atoms): 5 s on 16 vCPUs (AMD EPYC).", "PBEsol single point, with a search for lower electronic states, in the DFT code, 2 runs (151 atoms): 23 to 34 s each on one H100.", "PBEsol single point, with a search for lower electronic states, in the DFT code, 4 runs (127 to 151 atoms): 21 to 30 s each on one H200.", "RPBE stresses of the perfect crystal, for its lattice, in the DFT code (2 atoms): 5 s on 16 vCPUs (AMD EPYC).", "RPBE single point, with a search for lower electronic states, in the DFT code, 6 runs (127 to 151 atoms): 19 to 35 s each on one H200.", "r²SCAN single point, with a search for lower electronic states, in the DFT code, 2 runs (128 to 152 atoms): 316 to 600 s each on 16 vCPUs (AMD EPYC).", "PBEsol single point, with a search for lower electronic states, in the DFT code, 2 runs (128 to 152 atoms): 151 to 347 s each on 16 vCPUs (AMD EPYC).", "RPBE single point, with a search for lower electronic states, in the DFT code, 2 runs (128 to 152 atoms): 141 to 306 s each on 16 vCPUs (AMD EPYC)."]}